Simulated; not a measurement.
{"formula": "Cs2CuF4", "space_group": "Cmce", "property": "band gap", "method": {"name": "HSE06, without phonons or spin–orbit coupling", "program": "dft", "known_error": "In our tests on 44 magnetic insulators of 3d metals, HSE06 missed the measured gap, mostly an edge of absorption, by 0.7 eV on average, and was usually too wide."}, "notes": ["The least direct gap is taken within one spin.", "Excitations within a partly filled d shell can absorb light far below this gap.", "Coordinates of k are in the reciprocal axes of the conventional cell.", "The remaining notes are on the crystal's structure and ground state.", "r²SCAN can choose the wrong magnetic order, or give one to a crystal that really has none."], "caution": "The crystal's structure or ground state is in some doubt; see the notes after the results.", "values": {"band_gap_eV": 5.11, "gap_type": "between opposite spins", "valence_top_at": "Γ", "conduction_bottom_at": "zone-boundary point k = (1, 0, 0.5)", "least_direct_gap_eV": 5.33, "least_direct_gap_at": "Γ", "sizes_of_the_largest_moments_within_atomic_spheres_μB": {"Cu": 0.81}}, "structure": {"cell": {"a": 14.016, "b": 6.243, "c": 6.243}, "sites": [["Cs", "8d", 0.3556, 0, 0], ["Cu", "4a", 0, 0, 0], ["F", "8d", 0.1368, 0, 0], ["F", "8f", 0, 0.2158, 0.2158]], "relaxed_in": "r²SCAN", "starting_structure": "a guess, made by putting other elements into another crystal's structure, and relaxing or resizing it with learned potentials"}, "ground_state": {"method": "r²SCAN", "program": "dft", "energy_above_hull_meV_per_atom": 0, "band_gap_eV": 2.07, "magnetic_order": "ferromagnetic", "kind_of_order_is_decided_in_this_method": false}, "notes_on_the_results": {"notes": ["The valence top is in the majority spin, and the conduction bottom in the other.", "The remaining notes are on the crystal's structure and ground state.", "The magnetic order is undecided, since the lowest states are too close to rank with confidence."]}, "run_times": {"this_property": ["HSE06 single point with band energies (14 atoms, 36 k-points, bands at 8 k-points, spin-polarised): 41 s on 16 vCPUs (AMD EPYC)."]}}